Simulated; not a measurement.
{"title": "C (adatom) + Si (top layer) → C (top layer) + Si (adatom), on Si(001)-2×1, strained by −3.0% in its plane", "sort": "incorporation of an adatom", "process": "epitaxy on Si from the vapour, or its doping, pretreatment or contamination", "equation": "C (adatom) + Si (top layer) → C (top layer) + Si (adatom)", "surface": "Si(001)-2×1, strained by −3.0% in its plane: rows of dimers, eight to a cell. It is clean.", "series": [{"series": "incorporation of an adatom, as the strain changes (dopant: C; crystal: Si; face: (001)-2×1; cover: none)", "what_changes": "the strain", "here": "strained by −3.0% in its plane"}, {"series": "incorporation of an adatom, as the dopant changes (crystal: Si; face: (001)-2×1; cover: none; strain: strained by −3.0% in its plane)", "what_changes": "the dopant", "here": "C"}], "method": {"slab": "The slab has 7 atomic layers, and was built, before its strain, at the bulk's r²SCAN+rVV10 lattice constants. Its lowest two layers are held, as is the underside's ending of H. The top's reconstruction and cover were chosen, and weren't tested against others. For this record DFT relaxed all but the 64 held atoms of the slab's 145 (Si₁₁₂CH₃₂), in a periodic cell of 14.91 by 14.91 Å at 90° (2.22 nm²) that is 22.5 Å high.", "dft": "Plane-wave PAW DFT in our DFT code, with a cutoff of 510 eV (around which the plane waves fade out), the single k-point (0.25, 0.25), Gaussian smearing of 0.02 eV and a dipole correction. Structures were converged on r²SCAN+rVV10's own forces, to 0.03 eV/Å unless a doubt says otherwise, by our optimiser, in which a learned potential only chooses the next point. Each energy is then a single point with a search for lower electronic states, magnetic ones included. The values in HSE06-D3(BJ), rev-vdW-DF2 and RPBE are such single points on r²SCAN+rVV10's structures, and not those methods' own minima or saddles. RPBE has no dispersion term, so can put a state that dispersion binds, as it does a large adsorbed molecule, far too high.", "search": "Where a state's sites or forms were searched, that was done with the potential PET-MAD (PET-MAD-S 1.6, learned from r²SCAN without spin), with D3(BJ) added. DFT relaxed the lowest few, and its lowest is given, passing over any that were seen to have split or swapped atoms. A lower form may exist."}, "known_errors": ["This sort of energy hasn't been checked against measurements.", "On our structures, mostly of non-metals, VASP's single points repeated 133 of r²SCAN+rVV10's barriers to 0.008 eV on average (1% of their mean size), and 159 reaction energies to 0.012 eV (1%). A finer k-mesh moved such values by under 0.01 eV on average (under 1%), and by 0.17 eV at most.", "Energies are electronic ones, extrapolated to no smearing, with no zero-point, thermal or entropy terms and no spin–orbit coupling. They hold for this slab and coverage, and the slab's size wasn't varied for this case."], "values": [{"quantity": "incorporation energy", "definition": "The change in energy as an adatom of C and one Si atom of the top layer swap roles, which is negative where that is favoured. Each adatom is in the lowest place that was found near the site, other than those in which it enters the lattice, which can be lower. No path between the two was calculated.", "eV": {"r²SCAN+rVV10": -0.74, "HSE06-D3(BJ)": -0.75, "rev-vdW-DF2": -0.68, "RPBE": -0.65}, "agreement": "The slab's 3 methods with dispersion agree on the sign, and span 0.07 eV, or 9% of r²SCAN+rVV10's value. RPBE, without dispersion, has the same sign as r²SCAN+rVV10."}], "notes": ["HSE06-D3(BJ)'s values are less sure, since the program warned of the state “C as an adatom” and the state “C in the top layer, and the Si atom that it displaced as an adatom nearby” (dispersion reference change)."], "states": {"about": "All of these are r²SCAN+rVV10's, unless a key names another method. An atom's number is its place in the cell, and a bonded neighbour is any atom within about 1.3 times the sum of the covalent radii, which at a saddle can be a mere contact. Bader's charges are left out where their basins were doubtful, and on a slab with covalent bonds between like atoms, where their signs can mislead. Löwdin's are on another scale, and are too positive by the electrons that their orbitals miss, as their mean shows. A slab's gap and edges are those of the whole thin slab at its k-points, surface states and underside included, so they aren't the material's own. Those points omit Γ, so they can overstate even the slab's gap, and serve only to compare states. The dipole is the whole cell's, and is positive where its positive end is on top.", "each": [{"state": "C as an adatom", "formula": "Si₁₁₂CH₃₂", "forms_relaxed_by_dft": 4, "bonded_neighbours_Å": {"C145": "Si11 1.79, Si7 1.81, Si23 1.83", "Si11": "C145 1.79, Si12 2.40, Si27 2.43, Si23 2.51"}, "loewdin_charges_e": {"C145": -0.84, "Si11": 0.49, "mean of all atoms": 0.04}, "gap_eV": {"r²SCAN+rVV10": 0.65, "HSE06-D3(BJ)": 1.03}, "band_edges_from_the_vacuum_eV": {"r²SCAN+rVV10": {"highest_filled": -5.3, "lowest_empty": -4.65}, "HSE06-D3(BJ)": {"highest_filled": -5.47, "lowest_empty": -4.45}}, "dipole_e_Å": -0.27, "positions_Å": "Si7 8.28 3.96 15.43; Si11 8.48 7.24 15.23; Si12 10.82 7.55 15.62; Si23 7.48 5.55 13.66; Si27 7.58 9.18 14.07; C145 7.66 5.67 15.48"}, {"state": "C in the top layer, and the Si atom that it displaced as an adatom nearby", "formula": "Si₁₁₂CH₃₂", "forms_relaxed_by_dft": 8, "bonded_neighbours_Å": {"Si145": "Si12 2.35, Si28 2.38, Si16 2.39", "C11": "Si27 1.81, Si23 1.83, Si12 1.84"}, "loewdin_charges_e": {"Si145": -0.01, "C11": -0.92, "mean of all atoms": 0.04}, "gap_eV": {"r²SCAN+rVV10": 0.67, "HSE06-D3(BJ)": 1.02}, "band_edges_from_the_vacuum_eV": {"r²SCAN+rVV10": {"highest_filled": -5.22, "lowest_empty": -4.56}, "HSE06-D3(BJ)": {"highest_filled": -5.36, "lowest_empty": -4.34}}, "dipole_e_Å": -0.21, "positions_Å": "C11 8.13 7.44 14.65; Si12 9.93 7.53 15.03; Si16 10.48 11.02 15.30; Si23 7.55 5.84 13.98; Si27 7.46 8.98 13.98; Si28 11.15 9.30 13.77; Si145 11.42 8.98 16.12"}]}, "run_times": ["relaxations with the learned potential PET-MAD and D3(BJ), 2 runs (145 atoms): 352 to 412 s each on 8 vCPUs (AMD EPYC, Intel Xeon).", "r²SCAN+rVV10 relaxation in our DFT code, with the learned potential PET-MAD choosing the steps, 12 runs (145 atoms): 66 to 682 s each on 16 vCPUs (AMD EPYC, Intel Xeon).", "r²SCAN+rVV10 single point in our DFT code, with a search for lower electronic states, 12 runs (145 atoms): 107 to 464 s each on 16 vCPUs (AMD EPYC, Intel Xeon).", "rev-vdW-DF2 single point in our DFT code, with a search for lower electronic states, 2 runs (145 atoms): 60 to 80 s each on 16 vCPUs (AMD EPYC, Intel Xeon).", "RPBE single point in our DFT code, with a search for lower electronic states, 2 runs (145 atoms): 41 to 96 s each on 16 vCPUs (AMD EPYC, AMD EPYC 9755).", "HSE06-D3(BJ) single point in our DFT code, with a search for lower electronic states, 2 runs (145 atoms): 350 to 505 s each on 16 vCPUs (AMD EPYC)."]}